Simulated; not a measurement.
{"material": "P6₃/mmc Mg(0001) on P4/nmm SrTiN₂(001)", "family": "metals on semiconductors and insulators", "design": {"substrate": "SrTiN2", "film": "Mg", "fit": 1}, "method": "One abrupt interface between two stoichiometric slabs in vacuum, at 0 K, with the film strained to the substrate. Indices are on the axes of each space group's standard setting. Each crystal was relaxed beforehand in r²SCAN+rVV10 in VASP. The learned potential PET-MAD ranked its faces and endings, and with D3 chose the arrangement, and but for magnetic metals and some other magnets set the film's thinning and inner displacements and each slab's far face, which DFT holds as they are. r²SCAN+rVV10 in our DFT code (PAW, 480 eV, dipole correction) relaxed up to 6 Å on each side of the interface, and the same atoms of each slab alone, for up to three pairs of endings. The values are those of the pair with the highest work of separation less the cost of its two cuts, which is the potential's less what the bare slabs gain in DFT. Band edges are those of the unstrained bulk crystals in HSE06, plus any spin–orbit shift from r²SCAN in VASP, lined up by the atoms' potentials in each slab's middle, and followed to the interface along any field there.", "check_against_measurements": {"summary": "The barriers were compared with published measurements on 249 pairs, whatever face was measured and with a pair's two barriers related by its measured gap, and were 0.45 eV off for electrons and 0.53 for holes (root mean square), with the largest misses on wide gaps. Their differences between two substrates under one metal beat predicting none, though for electrons only narrowly without the gaps of over 5 eV, but those between two metals on one substrate didn't: they were 0.44 eV off against 0.38, though 70% of those measured at 0.2 eV or more had the right sign. The works were compared with those of 62 pairs, mostly from liquid drops on ceramics or glass and then raised by 28% (the median by which the solid metals' calculated surface energies exceed their liquids' measured surface tensions), and were 0.76 J/m² too high on average, most of all on nitrides, SiC and diamond, and their differences were worse than predicting none (1.04 against 0.54 J/m²). The dipole is unchecked. Where two metals' barriers were calculated to differ by 0.65 eV or more, the measured difference was typically a third of that, so a ranking of metals is the calculation's, and may not hold in real contacts. The 25 electron barriers that were calculated at 0.6 eV or less, with 1.5 eV or more for holes, were 0.5 eV too low on average. About a fifth of the library was added after this comparison: most of its magnets, ordered alloys and semimetals, every crystal of over 24 atoms, and those with Pr, Nd or a noble gas. Eleven electron barriers with those metals, seven of them Cr's, were then 0.77 eV off, or 0.43 without Cr on BN, which was 2.2 eV too low. Three more were stopped unfinished.", "properties": {"electron barrier": {"bar": "missed, with an error in a change of substrate of 0.63 eV, against a bar of 0.40 and 1.31 for predicting no change", "least_change_taken_as_resolved": "0.65 eV"}, "hole barrier": {"bar": "missed, with an error in a change of substrate of 0.80 eV, against a bar of 0.40 and 1.71 for predicting no change", "least_change_taken_as_resolved": "0.8 eV"}}, "failed": {"a barrier's change between two metals on one substrate": "an error of 0.44 eV, against a bar of 0.40 and 0.38 for predicting no change", "work of separation": "an error in a change of 1.04 J/m², against a bar of 0.45 and 0.54 for predicting no change"}}, "known_limit": "Against measurements of liquid metals on crystals with a gap, this method's works of separation did worse than predicting no change. They are those of ideal, clean faces, and can be many times the measured ones, above all on diamond, SiC and nitrides.", "warnings": ["Nothing tests how far the two crystals would react in time, or whether this interface could be grown. Other faces, endings or oxygen contents can give very different values."], "caution": "Some of these results are doubtful; see the notes after them.", "substrate": {"formula": "SrTiN2", "space_group": "P4/nmm", "lattice_lengths_A": [3.877, 3.877, 7.692], "face": "(001)", "cells_in_the_ending": 1, "outer_planes_before_relaxing": "SrN, Ti at 1.9 Å, N₂ at 2.6 Å", "on_the_relaxed_bare_face": "each element's outermost atom lies at a depth of 0.0 Å for Sr, 0.1 Å for N and 1.9 Å for Ti", "hse06_gap_eV": 1.92, "r2scan_rvv10_gap_without_spin_orbit_coupling_eV": 1.15, "spin_orbit_coupling_included": true, "bare_ionisation_energy_eV": 3.2, "bare_electron_affinity_eV": 1.29}, "film": {"formula": "Mg", "space_group": "P6_3/mmc", "lattice_lengths_A": [3.142, 3.142, 5.236], "face": "(0001)", "cells_in_the_ending": 1, "outer_planes_before_relaxing": "Mg, Mg at 2.6 Å", "note": "The lattice lengths are the unstrained crystal's, and the bare levels the strained film's.", "bare_work_function_eV": 3.91}, "fit": "5 cells of Mg(0001) on 3 of SrTiN₂(001), with [1-100] along [110], in 45.1 Å² and 97 atoms; the film is strained by +4.7% and +0.8% in the plane and −1.3% along its normal", "values": {"electron_barrier_eV": 0.22, "hole_barrier_eV": 1.7, "work_of_separation_J_per_m2": 0.76, "shortest_distance_across_A": 2.18, "interface_dipole_eV": 2.4}, "standard_errors": {"electron_barrier_eV": 0.2, "hole_barrier_eV": 0.2, "interface_dipole_eV": 0.2}, "definitions": {"electron_barrier_eV": "The substrate's conduction edge less the Fermi level.", "hole_barrier_eV": "The Fermi level less the substrate's valence edge.", "work_of_separation_J_per_m2": "The energy to part the interface into two relaxed slabs, with the film still strained.", "shortest_distance_across_A": "The shortest distance between an atom of the substrate and one of the film.", "interface_dipole_eV": "How far joining raises the film's levels against the substrate's, from where a common vacuum level puts them.", "standard_errors": "Rough allowances for tied endings, a field in a slab, charge in r²SCAN's bands or a semimetal's gap on the k-mesh. They aren't statistical, and leave out the method's own error."}, "search": ["the learned potential PET-MAD, with D3's dispersion, relaxed 32 placings, and has a work of separation of 0.70 J/m² for this one", "SrTiN₂ ends, before relaxing and in one cell of its face, in SrN, Ti at 1.9 Å, N₂ at 2.6 Å", "Mg ends, before relaxing and in one cell of its face, in Mg, Mg at 2.6 Å"], "other_endings": [], "bonding": "shortest distance across 2.18 Å (Mg–N, the film's atom first); contacts within 1.17 times their covalent radii and 0.7 Å of both atoms' shortest: Mg–N 4.4 per nm² at 2.18 Å, Mg–Sr 6.7 per nm² at 3.39–3.50 Å", "structure": {"cell_A": [[3.877, 3.877, 0.0], [-7.754, 3.877, 0.0], [0.0, 0.0, 48.0]], "symbols": "Sr N Ti N N Ti N Sr Sr N Ti N N Ti N Sr Sr N Ti N N Ti N Sr Sr N Ti N N Ti N Sr Sr N Ti N N Ti N Sr Sr N Ti N N Ti N Sr Sr N Ti N N Ti N Sr Sr N Ti N N Ti N Sr Sr N Ti N N Ti N Sr Mg Mg Mg Mg Mg Mg Mg Mg Mg Mg Mg Mg Mg Mg Mg Mg Mg Mg Mg Mg Mg Mg Mg Mg Mg", "substrate_atoms": 72, "positions_from_the_learned_potential_A": [[-3.87, 5.82, 6.98], [-1.93, 3.88, 7.14], [-1.94, 3.88, 8.95], [-3.88, 3.88, 9.61], [-1.94, 5.82, 9.61], [-3.88, 5.82, 10.27], [-3.88, 5.82, 12.1], [-1.94, 3.88, 12.2], [-3.88, 5.82, 14.69], [-1.94, 3.88, 14.8], [-1.94, 3.88, 16.63], [-3.88, 3.88, 17.3], [-1.94, 5.82, 17.3], [-3.88, 5.82, 17.96], [-3.88, 5.82, 19.79], [-1.94, 3.88, 19.9], [-3.88, 5.82, 22.39], [-1.94, 3.88, 22.49], [-1.94, 3.88, 24.32], [-3.87, 3.86, 24.97], [-1.92, 5.81, 24.97], [-3.88, 5.82, 25.6], [-3.87, 5.82, 27.37], [-2.0, 3.94, 27.51], [0.01, 1.94, 6.98], [-5.81, 3.88, 7.14], [-5.81, 3.88, 8.95], [-0.0, 0.0, 9.61], [1.93, 1.94, 9.61], [-0.0, 1.94, 10.27], [-0.0, 1.94, 12.1], [-5.82, 3.88, 12.2], [-0.0, 1.94, 14.69], [-5.82, 3.88, 14.8], [-5.82, 3.88, 16.63], [0.0, 0.0, 17.3], [1.94, 1.94, 17.3], [-0.0, 1.94, 17.96], [-0.0, 1.94, 19.79], [-5.82, 3.88, 19.9], [-0.0, 1.94, 22.39], [-5.82, 3.88, 22.49], [-5.82, 3.88, 24.32], [-0.01, 0.03, 24.97], [1.92, 1.95, 24.97], [0.0, 1.94, 25.68], [-0.0, 1.95, 27.54], [-5.81, 3.88, 27.71], [-3.87, 1.94, 6.98], [1.94, 3.88, 7.14], [1.94, 3.88, 8.95], [-0.0, 3.88, 9.61], [-1.94, 1.94, 9.61], [-3.88, 1.94, 10.27], [-0.0, 5.82, 12.1], [1.94, 3.88, 12.2], [-0.0, 5.82, 14.69], [1.94, 3.88, 14.8], [1.94, 3.88, 16.63], [-0.0, 3.88, 17.3], [-1.94, 1.94, 17.3], [-0.0, 5.82, 17.96], [-0.0, 5.82, 19.79], [1.94, 3.88, 19.9], [-0.0, 5.82, 22.39], [1.94, 3.88, 22.49], [1.94, 3.88, 24.32], [-0.0, 3.88, 25.04], [-1.94, 1.94, 25.04], [-3.87, 1.94, 25.68], [-3.87, 1.94, 27.54], [2.01, 3.82, 27.52], [-2.64, 4.73, 41.02], [-0.86, 4.18, 38.44], [-2.64, 4.73, 35.88], [-0.78, 4.19, 33.2], [-2.71, 4.65, 30.84], [2.79, 3.18, 41.02], [-3.19, 6.5, 38.44], [2.79, 3.18, 35.88], [-3.25, 6.44, 33.39], [2.7, 3.11, 30.84], [-5.74, 3.95, 41.02], [-3.96, 3.4, 38.44], [-5.74, 3.96, 35.88], [-3.93, 3.35, 33.37], [-5.81, 3.89, 31.07], [0.46, 5.51, 41.02], [-1.64, 1.08, 38.44], [0.47, 5.51, 35.88], [-1.63, 1.16, 33.2], [0.15, 5.66, 29.7], [-0.31, 2.4, 41.02], [1.46, 1.85, 38.44], [-0.31, 2.41, 35.88], [1.41, 1.88, 33.38], [-0.15, 2.09, 29.7]], "relaxed_positions_A": [[-3.87, 5.82, 6.98], [-1.93, 3.88, 7.14], [-1.94, 3.88, 8.95], [-3.88, 3.88, 9.61], [-1.94, 5.82, 9.61], [-3.88, 5.82, 10.27], [-3.88, 5.82, 12.1], [-1.94, 3.88, 12.2], [-3.88, 5.82, 14.69], [-1.94, 3.88, 14.8], [-1.94, 3.88, 16.63], [-3.88, 3.88, 17.3], [-1.94, 5.82, 17.3], [-3.88, 5.82, 17.96], [-3.88, 5.82, 19.79], [-1.94, 3.88, 19.9], [-3.88, 5.82, 22.39], [-1.94, 3.88, 22.49], [-1.94, 3.88, 24.31], [-3.87, 3.86, 24.96], [-1.92, 5.81, 24.96], [-3.87, 5.82, 25.59], [-3.87, 5.81, 27.36], [-2.0, 3.95, 27.51], [0.01, 1.94, 6.98], [-5.81, 3.88, 7.14], [-5.81, 3.88, 8.95], [-0.0, 0.0, 9.61], [1.93, 1.94, 9.61], [-0.0, 1.94, 10.27], [0.0, 1.94, 12.1], [-5.82, 3.88, 12.2], [0.0, 1.94, 14.69], [-5.82, 3.88, 14.8], [-5.82, 3.88, 16.63], [0.0, 0.0, 17.3], [1.94, 1.94, 17.3], [0.0, 1.94, 17.96], [0.0, 1.94, 19.79], [-5.82, 3.88, 19.9], [0.0, 1.94, 22.39], [-5.82, 3.88, 22.49], [-5.81, 3.88, 24.31], [-0.0, 0.02, 24.96], [1.92, 1.95, 24.96], [-0.0, 1.94, 25.67], [-0.0, 1.95, 27.51], [-5.81, 3.88, 27.67], [-3.87, 1.94, 6.98], [1.94, 3.88, 7.14], [1.94, 3.88, 8.95], [-0.0, 3.88, 9.61], [-1.94, 1.94, 9.61], [-3.88, 1.94, 10.27], [0.0, 5.82, 12.1], [1.94, 3.88, 12.2], [0.0, 5.82, 14.69], [1.94, 3.88, 14.8], [1.94, 3.88, 16.63], [0.0, 3.88, 17.3], [-1.94, 1.94, 17.3], [0.0, 5.82, 17.96], [0.0, 5.82, 19.79], [1.94, 3.88, 19.9], [0.0, 5.82, 22.39], [1.94, 3.88, 22.49], [1.94, 3.88, 24.31], [0.0, 3.88, 25.01], [-1.94, 1.94, 25.01], [-3.87, 1.94, 25.67], [-3.86, 1.93, 27.52], [2.01, 3.81, 27.51], [-2.66, 4.72, 41.14], [-0.88, 4.17, 38.57], [-2.66, 4.72, 36.01], [-0.82, 4.18, 33.35], [-2.68, 4.63, 30.87], [2.77, 3.17, 41.14], [-3.21, 6.5, 38.57], [2.77, 3.17, 36.01], [-3.26, 6.47, 33.46], [2.68, 3.16, 30.88], [-5.76, 3.95, 41.14], [-3.98, 3.39, 38.57], [-5.76, 3.95, 36.01], [-3.96, 3.37, 33.46], [-5.81, 3.89, 31.06], [0.44, 5.5, 41.14], [-1.66, 1.07, 38.57], [0.44, 5.5, 36.01], [-1.66, 1.12, 33.36], [0.17, 5.65, 29.68], [-0.33, 2.4, 41.14], [1.44, 1.84, 38.57], [-0.33, 2.4, 36.01], [1.4, 1.87, 33.45], [-0.16, 2.11, 29.68]], "largest_force_eV_per_A": 0.031}, "notes_on_the_results": {"warnings": ["The Fermi level has reached r²SCAN's own conduction band, whose carriers hold it back, so the barriers are less sure. The edges are read just behind the relaxed atoms.", "The joined cell has rearranged, moving an atom of Mg in Mg by 1.2 Å, and another search could end elsewhere."]}, "run_times": ["structure search with the learned potential PET-MAD and D3 (97 atoms): 113 s on 16 vCPUs (AMD EPYC).", "r²SCAN+rVV10 potentials and edges of a bulk crystal in our DFT code (8 atoms): 14 s on 16 vCPUs (AMD EPYC).", "HSE06 band edges of a bulk crystal in our DFT code (8 atoms): 4 s on 16 vCPUs (AMD EPYC).", "r²SCAN+rVV10 relaxation of a slab in our DFT code, 3 runs (25 to 97 atoms): 30 to 346 s each on 16 vCPUs (Intel Xeon).", "r²SCAN+rVV10 single point of a slab in our DFT code, 3 runs (25 to 97 atoms): 24 to 293 s each on 16 vCPUs (Intel Xeon)."]}